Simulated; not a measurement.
{"series": "Thermal ALD from Ru(EtCp)2 and Al(CH3)2Cl and then H2", "what_changes": "the film or its face", "about": "These values are gathered from the members' own records, and the series may have further members that aren't given here. A pair of members is compared in the methods that have both. The methods disagree on it if two put it in opposite orders, each by more than any stated margin, and it's otherwise too close to tell if one is within that margin. Signs are counted likewise. A percentage is null where the mean size is within the margin. Agreement between methods doesn't show that they're right.", "quantities": [{"quantity": "the width of the film's window of self-limited growth up to 400 °C, in K (25 for each temperature in it)", "methods_and_checks": ["Our own mean-field simulations of thermal ALD on one face of the film, every 25 °C from 50 to 650 °C, with rate constants from plane-wave DFT: rev-vdW-DF2's structures and vibrations, and each functional's single points. Doses are 10 Pa of the precursor for 2 s and 100 Pa of each co-reactant for 10 s. optB88-vdW is close kin to rev-vdW-DF2, and RPBE has no dispersion, which can give a molecule a false barrier to landing. The model has only the film's own surface and buries free carbon only where a quantity says so, so it can miss the decomposition that ends a real window. It assumes that by-products never return, so that an uphill cycle can run, that a dose of Si or B limits itself, and that just one layer of a compound film can react in a cycle, and mixes freely. It also assumes that H and a co-reactant's own species don't crowd the precursor's, though in DFT's layers they do. Many windows rest on that, so a note gives rev-vdW-DF2's value with shared crowding where it differs. Each cycle has its own list of steps, whose choice can change a carbon-bearing precursor's growth hundreds of times, and decide whether there is any. A full layer can jam, since a step's products need their whole size in it, which can give a false lack of growth. Growth can be very sensitive to those sizes: making one residue 7% smaller cut one cycle's a hundredfold, and giving fragments that differ only in H their own sizes, in place of one, moved some onsets by over 200 K, in several functionals alike. Growth counts as the film's where it's near its composition, the precursor doesn't go on depositing with its residues, and no one foreign solid stays favoured, with over one atom a nm² of its foreign elements on the face, through all the doses (in unlimited growth, the precursor's) of the last cycle, or of most of the last ones where they swing. One usually is after some dose, so a real film may be impure. Growth doesn't count as self-limited where a longer dose of the precursor, or of a co-reactant with Al or Zn, was found to raise the deposit steeply, to several layers. All four functionals put every checked deposition from a halide, a carbonyl or RuO4 too far uphill, by about half of its enthalpy's mean size, so a lack of growth, or etching, may be false even where they agree. This model missed our pass mark against published processes (70% of each outcome right, and temperatures within 50 K, better than guessing their median and 75% in order). So did an earlier version, whose cases guided its changes. It ran at its own doses, on flat faces, and is fitted to no case, but wasn't built blind to any. Growth counted, self-limited or not, at any temperature that the paper tried, unless one foreign solid stayed favoured. The figures are rev-vdW-DF2's. Its new cases are too few for a pass. Of 6 processes that grew the metal, it grew it in 3, but all of those are just old cases with one more dose. In 6 that grew an oxide or a nitride, it grew no metal, but nothing else either. For 7 precursors, its temperatures of decomposition were a mean 219 K from the published ones (42% of the absolute temperature; +162 K with its sign), or 120 K (23%; +40 K) if their carbon can become graphite, against 85 K for guessing their median. Many of the published ones are only upper bounds, and one is disputed. On the old cases, which are no test of the changes, it grew the metal in 19 of the 24 that did (RPBE in 4, and rev-vdW-DF2 in 2 if every adsorbate crowds every other), and wrongly in 3 of the 11 that didn't. It was off by 78 K (16%; +58 K) in 18 lowest reported temperatures of growth, against 47 K for guessing, and by 267 K (50%; +255 K) in 8 of decomposition, or 126 K (24%; +37 K) with graphite, against 86 K. Temperatures outside 50 to 650 °C count as those ends, and without graphite 9 of the 15 precursors didn't decompose below 650 °C. Most of the processes that grew the metal burn the ligands of Ru, Rh or Ir, and none confirms the model's growth from a chloride, or of a silicide or an aluminide. The model also missed our pass mark on published processes for Co, Cu, Ni, Pt, W and four nitrides, with no silicide or aluminide among them. They were listed beforehand, but the model was then changed after runs on closely related cycles, and a few weren't calculated. In rev-vdW-DF2 it grew the metal in 13 of 15 that did (7 if every adsorbate crowds every other, and 4 in RPBE), though two of those were only a Cu precursor's own decomposition. The count stayed at 13 until more of nitrogen's steps were added, which made it 14, but that came after these results had been seen, so the gain is no test. It grew the metal in just 2 of 12 more that had been set aside as poorer tests. It grew a conducting nitride in 2 of 10 that did, and only from 450 °C. Of 28 that gave an oxide, another nitride or nothing, it wrongly grew the conductor in 11 (4 with that crowding), and nothing in 14. With O₂ or O₃ as the only co-reactant, all 12 processes of Co, Cu, Ni and W really gave oxides, but it gave the metal in 7. It was off by a mean 122 K (23% of the absolute temperature; +89 K with its sign) in 11 lowest reported temperatures of growth, most of all on the nitrides, against 79 K for guessing their median. In 11 temperatures of decomposition, many only bounds and none on Cu or Ni, it was off by 264 K (51%; +264 K), or 135 K (26%; +84 K) with graphite, against 66 K. Those figures count as 650 °C the 2 that didn't grow below that, and the 7 that didn't decompose (1 with graphite)."], "members": [{"member": "RuAl(100)", "note": "Its outcome depends on steps whose tops weren't found. The precursor's carbon has no sink in the model's main runs, so any that stays shuts the face, and limits the growth by assumption. A lack of deposition by the precursor alone, or a window's upper end, is therefore no sign that it's stable. In the other limit, if its carbon can also become graphite with no barrier, which may be too easy, the precursor alone still stops up to 650 °C in rev-vdW-DF2. Other residues, or fragments that don't reach bare C, can still shut the face, so that is no sign of stability either.", "rev-vdW-DF2": 0.0, "r²SCAN+rVV10": 0.0, "optB88-vdW": 0.0, "RPBE": 0.0}, {"member": "RuAl(110)", "note": "The precursor's carbon has no sink in the model's main runs, so any that stays shuts the face, and limits the growth by assumption. A lack of deposition by the precursor alone, or a window's upper end, is therefore no sign that it's stable. In the other limit, if its carbon can also become graphite with no barrier, which may be too easy, the precursor alone first goes on depositing at 225 °C in rev-vdW-DF2. Only bare C atoms and chains become graphite, so any other fragments can jam the face, and delay that by over 100 K. ", "rev-vdW-DF2": 0.0, "r²SCAN+rVV10": 0.0, "optB88-vdW": 0.0, "RPBE": 0.0}], "agreement": {"margin": 25.0, "all methods but RPBE": {"on_each_member's_sign": {"agree": 0, "disagree": 0, "too_close_to_tell": 2}, "on_each_pair's_order": {"agree": 0, "disagree": 0, "too_close_to_tell": 1}}, "all methods": {"on_each_member's_sign": {"agree": 0, "disagree": 0, "too_close_to_tell": 2}, "on_each_pair's_order": {"agree": 0, "disagree": 0, "too_close_to_tell": 1}}, "r²SCAN+rVV10 against rev-vdW-DF2": {"on_each_member's_sign": {"agree": 0, "disagree": 0, "too_close_to_tell": 2}, "on_each_pair's_order": {"agree": 0, "disagree": 0, "too_close_to_tell": 1}, "mean_difference": 0.0, "mean_absolute_difference_as_percent_of_the_mean_size": null, "mean_absolute_difference_in_changes_between_members_as_percent_of_their_mean_size": null}, "optB88-vdW against rev-vdW-DF2": {"on_each_member's_sign": {"agree": 0, "disagree": 0, "too_close_to_tell": 2}, "on_each_pair's_order": {"agree": 0, "disagree": 0, "too_close_to_tell": 1}, "mean_difference": 0.0, "mean_absolute_difference_as_percent_of_the_mean_size": null, "mean_absolute_difference_in_changes_between_members_as_percent_of_their_mean_size": null}, "RPBE against rev-vdW-DF2": {"on_each_member's_sign": {"agree": 0, "disagree": 0, "too_close_to_tell": 2}, "on_each_pair's_order": {"agree": 0, "disagree": 0, "too_close_to_tell": 1}, "mean_difference": 0.0, "mean_absolute_difference_as_percent_of_the_mean_size": null, "mean_absolute_difference_in_changes_between_members_as_percent_of_their_mean_size": null}}}]}